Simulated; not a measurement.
{"series": "Diffusion of Cu along the Σ13 (31-40)[0001] symmetric tilt boundary of metals", "what_changes": "the host", "about": "These values are gathered from the members' own records, and the series may have further members that aren't given here. A pair of members is compared in the methods that have both. The methods disagree on it if two put it in opposite orders, each by more than any stated margin, and it's otherwise too close to tell if one is within that margin. Signs are counted likewise. A percentage is null where the mean size is within the margin. Agreement between methods doesn't show that they're right.", "quantities": [{"quantity": "activation energy in the easiest direction, in eV", "methods_and_checks": [{"for": ["Co (hcp)"], "about": "Each activation energy counts from the lowest state in its own cell, so a boundary that binds the mover can have a higher one than the crystal and still carry more. H, B, C, N and O were made to travel only as interstitials. This sort missed its lab check, of activation energies in metals. Differences between guests in one metal were off by 0.41 eV, or 148% of their measured size. Differences between metals' self-diffusion were off by 0.50 eV, or 54% of their measured size. Most guests' measurements are of the triple product, which includes segregation, and were compared with the route's top over the guest in the perfect crystal. The median of three of our higher-energy boundaries stood for a polycrystal. Each was taken in its easiest direction, though a real polycrystal needs the harder ones too."}, {"for": ["Ru (hcp)"], "about": "r²SCAN forms and saddles in the DFT code, from a learned potential's search, with the other methods as single points on those structures, scaled to their own lattices. They're at 0 K, with one defect in a small periodic cell. Each activation energy counts from the lowest state in its own cell, so a boundary that binds the mover can have a higher one than the crystal and still carry more. H, B, C, N and O were made to travel only as interstitials. This sort missed its lab check, of activation energies in metals. Differences between guests in one metal were off by 0.41 eV, or 148% of their measured size. Differences between metals' self-diffusion were off by 0.50 eV, or 54% of their measured size. Most guests' measurements are of the triple product, which includes segregation, and were compared with the route's top over the guest in the perfect crystal. The median of three of our higher-energy boundaries stood for a polycrystal. Each was taken in its easiest direction, though a real polycrystal needs the harder ones too."}], "members": [{"member": "Co (hcp)"}, {"member": "Ru (hcp)", "r²SCAN": 2.78, "PBEsol": 2.97, "RPBE": 2.63}]}, {"quantity": "segregation energy of the lowest state, in eV (negative where it's bound)", "methods_and_checks": [{"for": ["Co (hcp)"], "about": "Each activation energy counts from the lowest state in its own cell, so a boundary that binds the mover can have a higher one than the crystal and still carry more. H, B, C, N and O were made to travel only as interstitials. This sort missed its lab check, of activation energies in metals. Differences between guests in one metal were off by 0.41 eV, or 148% of their measured size. Differences between metals' self-diffusion were off by 0.50 eV, or 54% of their measured size. Most guests' measurements are of the triple product, which includes segregation, and were compared with the route's top over the guest in the perfect crystal. The median of three of our higher-energy boundaries stood for a polycrystal. Each was taken in its easiest direction, though a real polycrystal needs the harder ones too."}, {"for": ["Ru (hcp)"], "about": "r²SCAN forms and saddles in the DFT code, from a learned potential's search, with the other methods as single points on those structures, scaled to their own lattices. They're at 0 K, with one defect in a small periodic cell. Each activation energy counts from the lowest state in its own cell, so a boundary that binds the mover can have a higher one than the crystal and still carry more. H, B, C, N and O were made to travel only as interstitials. This sort missed its lab check, of activation energies in metals. Differences between guests in one metal were off by 0.41 eV, or 148% of their measured size. Differences between metals' self-diffusion were off by 0.50 eV, or 54% of their measured size. Most guests' measurements are of the triple product, which includes segregation, and were compared with the route's top over the guest in the perfect crystal. The median of three of our higher-energy boundaries stood for a polycrystal. Each was taken in its easiest direction, though a real polycrystal needs the harder ones too."}], "members": [{"member": "Co (hcp)"}, {"member": "Ru (hcp)"}]}, {"quantity": "activation energy in the easiest direction less the perfect crystal's, in eV", "methods_and_checks": [{"for": ["Co (hcp)"], "about": "Each activation energy counts from the lowest state in its own cell, so a boundary that binds the mover can have a higher one than the crystal and still carry more. H, B, C, N and O were made to travel only as interstitials. This sort missed its lab check, of activation energies in metals. Differences between guests in one metal were off by 0.41 eV, or 148% of their measured size. Differences between metals' self-diffusion were off by 0.50 eV, or 54% of their measured size. Most guests' measurements are of the triple product, which includes segregation, and were compared with the route's top over the guest in the perfect crystal. The median of three of our higher-energy boundaries stood for a polycrystal. Each was taken in its easiest direction, though a real polycrystal needs the harder ones too."}, {"for": ["Ru (hcp)"], "about": "r²SCAN forms and saddles in the DFT code, from a learned potential's search, with the other methods as single points on those structures, scaled to their own lattices. They're at 0 K, with one defect in a small periodic cell. Each activation energy counts from the lowest state in its own cell, so a boundary that binds the mover can have a higher one than the crystal and still carry more. H, B, C, N and O were made to travel only as interstitials. This sort missed its lab check, of activation energies in metals. Differences between guests in one metal were off by 0.41 eV, or 148% of their measured size. Differences between metals' self-diffusion were off by 0.50 eV, or 54% of their measured size. Most guests' measurements are of the triple product, which includes segregation, and were compared with the route's top over the guest in the perfect crystal. The median of three of our higher-energy boundaries stood for a polycrystal. Each was taken in its easiest direction, though a real polycrystal needs the harder ones too."}], "members": [{"member": "Co (hcp)"}, {"member": "Ru (hcp)", "r²SCAN": -1.96, "PBEsol": -2.05, "RPBE": -1.8}]}, {"quantity": "activation energy of that mover's dilute flux in the easiest direction less the perfect crystal's, in eV (with the segregation energy counted)", "methods_and_checks": [{"for": ["Co (hcp)"], "about": "Each activation energy counts from the lowest state in its own cell, so a boundary that binds the mover can have a higher one than the crystal and still carry more. H, B, C, N and O were made to travel only as interstitials. This sort missed its lab check, of activation energies in metals. Differences between guests in one metal were off by 0.41 eV, or 148% of their measured size. Differences between metals' self-diffusion were off by 0.50 eV, or 54% of their measured size. Most guests' measurements are of the triple product, which includes segregation, and were compared with the route's top over the guest in the perfect crystal. The median of three of our higher-energy boundaries stood for a polycrystal. Each was taken in its easiest direction, though a real polycrystal needs the harder ones too."}, {"for": ["Ru (hcp)"], "about": "r²SCAN forms and saddles in the DFT code, from a learned potential's search, with the other methods as single points on those structures, scaled to their own lattices. They're at 0 K, with one defect in a small periodic cell. Each activation energy counts from the lowest state in its own cell, so a boundary that binds the mover can have a higher one than the crystal and still carry more. H, B, C, N and O were made to travel only as interstitials. This sort missed its lab check, of activation energies in metals. Differences between guests in one metal were off by 0.41 eV, or 148% of their measured size. Differences between metals' self-diffusion were off by 0.50 eV, or 54% of their measured size. Most guests' measurements are of the triple product, which includes segregation, and were compared with the route's top over the guest in the perfect crystal. The median of three of our higher-energy boundaries stood for a polycrystal. Each was taken in its easiest direction, though a real polycrystal needs the harder ones too."}], "members": [{"member": "Co (hcp)"}, {"member": "Ru (hcp)", "r²SCAN": -2.68, "PBEsol": -2.83, "RPBE": -2.44}]}]}